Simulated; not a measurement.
{"material": "P2₁3 RuSi(100) on R3m Ga₃PO₇(11-20)", "family": "junctions of semiconductors and insulators", "design": {"substrate": "Ga3PO7", "film": "RuSi", "fit": 1}, "method": "One abrupt interface between two stoichiometric slabs in vacuum, at 0 K, with the film strained to the substrate. Indices are on the axes of each space group's standard setting. Each crystal was relaxed beforehand in r²SCAN+rVV10 in VASP. The learned potential PET-MAD ranked its faces and endings, and with D3 chose the arrangement, and but for magnetic metals and some other magnets set the film's thinning and inner displacements and each slab's far face, which DFT holds as they are. r²SCAN+rVV10 in our DFT code (PAW, 480 eV, dipole correction) relaxed up to 6 Å on each side of the interface, and the same atoms of each slab alone, for up to three pairs of endings. The values are those of the pair with the highest work of separation less the cost of its two cuts, which is the potential's less what the bare slabs gain in DFT. That pair's bare substrate is then looked up in a table, made once beforehand, of the slabs that this library's calculations relaxed for the same cut of that face. The lowest in the same cell and on the same k-mesh is taken, unless one on another mesh, or in a smaller cell that tiles this one, is clearly lower. Any with more paired anions is passed over. The table's slab is run as it stands, in this cell and on this k-mesh, and here it's 0.24 J/m² lower than the search's own. So the work of separation, the substrate's bare levels and the dipole are that slab's. The bare film is the search's own, and may not be its lowest. The field that carries the joined cell's band edges to the interface is still fitted with the search's own slab. Band edges are those of the unstrained bulk crystals in HSE06, plus any spin–orbit shift, lined up by the atoms' potentials in each slab's middle, and followed to the interface along any field there. The spin–orbit shifts of RuSi are HSE06's own, on that build. They're how far the whole zone's edges move, against the mean potential, when the coupling is turned on. The spin–orbit shifts of Ga₃PO₇ are from r²SCAN in VASP.", "check_against_measurements": {"summary": "The valence offsets were compared with published measurements on 103 pairs, whatever face was measured, and the conduction offsets on 40, many of them derived from measured gaps. They were 0.91 and 0.93 eV off (root mean square). Half of the valence offsets were within 0.38 eV, but 19 missed by over 1 eV, and the worst by 3.9 eV. Sorted afterwards, those with a face that is said to be made neutral by a partly filled plane, or with a warning of a field, did no better than predicting no change, and those with a gap of over 6 eV were about 1.2 eV off. The work and the dipole are unchecked. About a fifth of the library was added after this comparison: most of its magnets, ordered alloys and semimetals, every crystal of over 24 atoms, and those with Pr, Nd or a noble gas.", "properties": {"valence offset": {"bar": "missed, with a mean error in a change of 0.92 eV, against a bar of 0.35 and 1.76 for predicting no change", "least_change_taken_as_resolved": "0.95 eV"}, "conduction offset": {"bar": "missed, with a mean error in a change of 0.70 eV, against a bar of 0.35 and 1.42 for predicting no change", "least_change_taken_as_resolved": "0.95 eV"}}}, "warnings": ["Nothing tests how far the two crystals would react in time, or whether this interface could be grown. Other faces, endings or oxygen contents can give very different values."], "caution": "Some of these results are doubtful; see the notes after them.", "substrate": {"formula": "Ga3PO7", "space_group": "R3m", "lattice_lengths_A": [7.89, 7.89, 6.735], "face": "(11-20)", "cells_in_the_ending": 1, "outer_planes_before_relaxing": "GaO₂, GaPO₃ at 1.5 Å, GaO₂ at 3.0 Å", "on_the_relaxed_bare_face": "each element's outermost atom lies at a depth of 0.0 Å for O, 0.4 Å for Ga and 1.7 Å for P", "hse06_gap_eV": 5.47, "r2scan_rvv10_gap_without_spin_orbit_coupling_eV": 4.2, "spin_orbit_coupling_included": true, "bare_ionisation_energy_eV": 8.56, "bare_electron_affinity_eV": 3.09}, "film": {"formula": "RuSi", "space_group": "P2_13", "lattice_lengths_A": [4.701, 4.701, 4.701], "face": "(100)", "cells_in_the_ending": 1, "outer_planes_before_relaxing": "RuSi, RuSi at 1.1 Å, RuSi at 2.4 Å", "on_the_relaxed_bare_face": "each element's outermost atom lies at a depth of 0.0 Å for Ru and 0.1 Å for Si", "note": "The lattice lengths are the unstrained crystal's, and the bare levels the strained film's.", "hse06_gap_eV": 0.64, "r2scan_rvv10_gap_without_spin_orbit_coupling_eV": 0.3, "spin_orbit_coupling_included": true, "bare_ionisation_energy_eV": 4.8, "bare_electron_affinity_eV": 4.16}, "fit": "3 cells of RuSi(100) on 2 of Ga₃PO₇(11-20), with [011] along [1-102], in 61.4 Å² and 230 atoms; the film is strained by −3.1% and −4.5% in the plane and +5.5% along its normal", "values": {"valence_offset_eV": 3.21, "conduction_offset_eV": -1.61, "work_of_separation_J_per_m2": 1.91, "shortest_distance_across_A": 1.68, "interface_dipole_eV": -0.54, "alignment": "straddling (type I), with the lower conduction edge in RuSi and the higher valence edge in RuSi"}, "standard_errors": {}, "definitions": {"valence_offset_eV": "The film's valence edge less the substrate's.", "conduction_offset_eV": "The film's conduction edge less the substrate's.", "work_of_separation_J_per_m2": "The energy to part the interface into two relaxed slabs, with the film still strained.", "shortest_distance_across_A": "The shortest distance between an atom of the substrate and one of the film.", "interface_dipole_eV": "How far joining raises the film's levels against the substrate's, from where a common vacuum level puts them."}, "search": ["the learned potential PET-MAD, with D3's dispersion, relaxed 32 placings of 2 pairs of endings, and has a work of separation of 2.35 J/m² for this one, against its own bare slabs", "Ga₃PO₇ ends, before relaxing and in one cell of its face, in GaO₂, GaPO₃ at 1.5 Å, GaO₂ at 3.0 Å", "RuSi ends, before relaxing and in one cell of its face, in RuSi, RuSi at 1.1 Å, RuSi at 2.4 Å", "RuSi is chiral, and the search may have laid it in either hand"], "other_endings": ["with Ga₃PO₇ ending in Ga, O₂ at 1.0 Å, GaPO₃ at 2.4 Å, the search's own cells rank 0.53 J/m² behind in the same DFT, and that pair was taken no further"], "bonding": "shortest distance across 1.68 Å (Si–O, the film's atom first); contacts within 1.17 times their covalent radii and 0.7 Å of both atoms' shortest: Si–O 3.3 per nm² at 1.68–1.72 Å, Ru–O 6.5 per nm² at 2.12–2.25 Å, Si–Ga 3.3 per nm² at 2.47–2.61 Å, Ru–Ga 8.1 per nm² at 2.48–2.77 Å", "structure": {"cell_A": [[-2.101, 6.041, 0.0], [-8.056, -6.041, 0.0], [0.0, 0.0, 57.6]], "symbols": "Ga O O Ga P O O O O O Ga Ga O O Ga P O O O O O Ga Ga O O Ga P O O O O O Ga Ga O O Ga P O O O O O Ga Ga O O Ga P O O O O O Ga Ga O O Ga P O O O O O Ga Ga O O Ga P O O O O O Ga Ga O O Ga P O O O O O Ga Ga O O Ga P O O O O O Ga Ga O O Ga P O O O O O Ga Ru Si Si Ru Ru Si Si Ru Ru Si Si Ru Ru Si Si Ru Ru Si Si Ru Ru Si Si Ru Ru Si Si Ru Ru Si Si Ru Ru Si Si Ru Ru Si Si Ru Ru Si Si Ru Ru Si Si Ru Ru Si Si Ru Ru Si Si Ru Ru Si Si Ru Ru Si Si Ru Ru Si Si Ru Ru Si Si Ru Ru Si Si Ru Ru Si Si Ru Ru Si Si Ru Ru Si Si Ru Ru Si Si Ru Ru Si Si Ru Ru Si Si Ru Ru Si Si Ru Ru Si Si Ru Ru Si Si Ru Ru Si Si Ru Ru Si Si Ru", "substrate_atoms": 110, "positions_from_the_learned_potential_A": [[-1.0, 0.81, 7.5], [-4.81, -0.45, 7.02], [-2.55, 2.17, 7.34], [-3.58, -0.84, 8.35], [-3.65, 2.62, 8.35], [-4.73, 1.51, 8.65], [-2.02, 0.14, 8.87], [-4.5, 3.77, 7.79], [-3.07, 2.86, 9.75], [-4.51, -0.97, 10.04], [-0.76, 0.37, 10.26], [-1.86, 3.46, 11.02], [-5.7, 2.02, 11.12], [-1.9, -0.54, 11.38], [-4.53, 2.24, 12.59], [-2.81, -0.54, 12.59], [-3.5, -1.95, 12.59], [-2.91, 3.16, 12.59], [-3.94, 0.46, 12.59], [-1.97, -0.5, 13.85], [-5.66, 2.01, 14.09], [-1.84, 3.42, 14.13], [-0.79, 0.4, 15.0], [-4.61, -1.01, 15.04], [-3.02, 2.52, 15.27], [-3.48, -0.78, 16.53], [-3.86, 2.48, 16.53], [-4.55, 1.07, 16.53], [-1.86, 0.14, 16.53], [-4.99, 3.49, 16.53], [-3.02, 2.52, 17.8], [-4.61, -1.01, 18.03], [-0.79, 0.4, 18.07], [-1.84, 3.42, 18.94], [-5.66, 2.01, 18.98], [-1.97, -0.5, 19.22], [-4.53, 2.24, 20.48], [-2.81, -0.54, 20.48], [-3.5, -1.95, 20.48], [-2.91, 3.16, 20.48], [-3.94, 0.46, 20.48], [-1.98, -0.5, 21.76], [-5.68, 2.01, 21.94], [-1.86, 3.35, 22.03], [-0.83, 0.4, 22.94], [-4.59, -0.94, 22.92], [-2.97, 2.22, 23.11], [-3.52, -0.86, 24.42], [-3.78, 2.5, 24.38], [-4.51, 1.14, 24.75], [-1.87, -0.0, 24.56], [-4.94, 3.45, 24.1], [-2.85, 2.99, 25.48], [-4.29, -1.51, 25.98], [-1.16, -0.2, 26.26], [-6.08, 0.81, 7.5], [-9.89, -0.45, 7.02], [-5.53, -3.87, 7.34], [-8.66, -0.84, 8.35], [-6.62, -3.42, 8.35], [-7.71, -4.53, 8.65], [-7.09, 0.14, 8.87], [-7.48, -2.27, 7.79], [-6.05, -3.18, 9.75], [-9.59, -0.97, 10.04], [-5.84, 0.37, 10.26], [-4.84, -2.58, 11.02], [-8.68, -4.02, 11.12], [-6.98, -0.54, 11.38], [-7.51, -3.8, 12.59], [-7.88, -0.54, 12.59], [-8.58, -1.95, 12.59], [-5.89, -2.88, 12.59], [-9.01, 0.46, 12.59], [-7.05, -0.5, 13.85], [-8.64, -4.03, 14.09], [-4.82, -2.62, 14.13], [-5.87, 0.4, 15.0], [-9.69, -1.01, 15.04], [-6.0, -3.52, 15.27], [-8.56, -0.78, 16.53], [-6.83, -3.56, 16.53], [-7.53, -4.97, 16.53], [-6.94, 0.14, 16.53], [-7.96, -2.56, 16.53], [-6.0, -3.52, 17.8], [-9.69, -1.01, 18.03], [-5.87, 0.4, 18.07], [-4.82, -2.62, 18.94], [-8.64, -4.03, 18.98], [-7.05, -0.5, 19.22], [-7.51, -3.8, 20.48], [-7.88, -0.54, 20.48], [-8.58, -1.95, 20.48], [-5.89, -2.88, 20.48], [-9.01, 0.46, 20.48], [-7.07, -0.53, 21.77], [-8.63, -4.04, 21.97], [-4.8, -2.58, 21.99], [-5.85, 0.41, 22.78], [-1.72, 4.92, 23.02], [-5.92, -3.36, 23.26], [-8.48, -0.71, 24.31], [-6.87, -3.59, 24.4], [-7.54, -4.98, 24.2], [-6.88, 0.25, 24.3], [-7.93, -2.51, 24.54], [-6.09, -3.76, 25.73], [-8.71, -0.38, 26.17], [-6.34, 1.14, 25.85], [-9.43, -1.06, 50.58], [-7.74, -2.78, 50.53], [-2.43, 3.03, 49.76], [-6.75, -0.76, 49.59], [-8.68, -2.36, 48.25], [-6.15, -2.61, 48.18], [-7.57, -0.34, 47.33], [-7.22, -4.51, 47.16], [-9.31, -0.98, 45.85], [-7.76, -2.75, 45.64], [-2.36, 3.03, 44.9], [-6.69, -0.85, 44.68], [-8.71, -2.36, 43.38], [-6.17, -2.6, 43.16], [-7.59, -0.33, 42.42], [-7.24, -4.5, 42.2], [-9.3, -0.98, 40.9], [-7.75, -2.75, 40.68], [-2.36, 3.03, 39.94], [-6.69, -0.85, 39.72], [-8.71, -2.36, 38.42], [-6.17, -2.6, 38.2], [-7.59, -0.33, 37.46], [-7.24, -4.5, 37.24], [-9.3, -0.98, 35.94], [-7.75, -2.75, 35.72], [-2.36, 3.03, 34.98], [-6.69, -0.85, 34.76], [-8.71, -2.36, 33.45], [-6.17, -2.6, 33.24], [-7.58, -0.32, 32.49], [-7.23, -4.52, 32.29], [-9.32, -0.96, 31.0], [-7.75, -2.72, 30.88], [-2.41, 3.07, 29.99], [-6.73, -0.75, 29.93], [-8.55, -2.4, 28.67], [-6.14, -2.6, 28.37], [-7.68, -0.54, 27.51], [-7.27, -4.67, 27.41], [-3.36, 0.96, 50.58], [-1.67, -0.76, 50.53], [-4.41, -0.99, 49.76], [-0.68, 1.25, 49.59], [-2.61, -0.35, 48.25], [-2.18, 5.45, 48.18], [-1.5, 1.67, 47.33], [-3.25, 3.54, 47.16], [-3.24, 1.03, 45.85], [-1.68, -0.74, 45.64], [-4.35, -0.99, 44.9], [-0.62, 1.17, 44.68], [-2.64, -0.34, 43.38], [-2.2, 5.45, 43.16], [-1.52, 1.68, 42.42], [-3.27, 3.55, 42.2], [-3.23, 1.03, 40.9], [-1.68, -0.74, 40.68], [-4.35, -0.99, 39.94], [-0.62, 1.17, 39.72], [-2.64, -0.34, 38.42], [-2.2, 5.45, 38.2], [-1.52, 1.68, 37.46], [-3.27, 3.55, 37.24], [-3.23, 1.03, 35.94], [-1.68, -0.74, 35.72], [-4.35, -0.99, 34.98], [-0.62, 1.17, 34.76], [-2.64, -0.34, 33.45], [-2.2, 5.45, 33.24], [-1.52, 1.68, 32.5], [-3.27, 3.54, 32.29], [-3.25, 1.05, 30.98], [-1.74, -0.74, 30.83], [-4.4, -0.95, 29.96], [-0.64, 1.14, 29.88], [-2.6, -0.33, 28.56], [-2.1, 5.36, 28.54], [-1.62, 1.78, 27.74], [-3.27, 3.57, 27.46], [-5.35, -3.07, 50.58], [-5.75, 1.25, 50.53], [-8.5, 1.02, 49.76], [-4.77, 3.26, 49.59], [-6.7, 1.67, 48.25], [-4.17, 1.42, 48.18], [-3.49, -2.35, 47.33], [-5.23, -0.48, 47.16], [-5.22, -3.0, 45.85], [-5.77, 1.28, 45.64], [-8.43, 1.02, 44.9], [-4.7, 3.18, 44.68], [-6.73, 1.67, 43.38], [-4.18, 1.43, 43.16], [-3.51, -2.34, 42.42], [-5.25, -0.47, 42.2], [-5.21, -3.0, 40.9], [-5.77, 1.28, 40.68], [-8.43, 1.02, 39.94], [-4.7, 3.18, 39.72], [-6.73, 1.67, 38.42], [-4.18, 1.43, 38.2], [-3.51, -2.34, 37.46], [-5.25, -0.47, 37.24], [-5.21, -3.0, 35.94], [-5.77, 1.28, 35.72], [-8.43, 1.02, 34.98], [-4.7, 3.18, 34.76], [-6.73, 1.67, 33.45], [-4.18, 1.43, 33.24], [-3.52, -2.35, 32.49], [-5.23, -0.48, 32.29], [-5.24, -2.98, 30.93], [-5.79, 1.3, 30.77], [-8.45, 1.06, 29.88], [-4.75, 3.22, 29.86], [-6.64, 1.71, 28.4], [-4.14, 1.45, 28.32], [-3.58, -2.27, 27.35], [-5.31, -0.52, 27.51]], "relaxed_positions_A": [[-1.0, 0.81, 7.5], [-4.81, -0.45, 7.02], [-2.55, 2.17, 7.34], [-3.58, -0.84, 8.35], [-3.65, 2.62, 8.35], [-4.73, 1.51, 8.65], [-2.02, 0.14, 8.87], [-4.5, 3.77, 7.79], [-3.07, 2.86, 9.75], [-4.51, -0.97, 10.04], [-0.76, 0.37, 10.26], [-1.86, 3.46, 11.02], [-5.7, 2.02, 11.12], [-1.9, -0.54, 11.38], [-4.53, 2.24, 12.59], [-2.81, -0.54, 12.59], [-3.5, -1.95, 12.59], [-2.91, 3.16, 12.59], [-3.94, 0.46, 12.59], [-1.97, -0.5, 13.85], [-5.66, 2.01, 14.09], [-1.84, 3.42, 14.13], [-0.79, 0.4, 15.0], [-4.61, -1.01, 15.04], [-3.02, 2.52, 15.27], [-3.48, -0.78, 16.53], [-3.86, 2.48, 16.53], [-4.55, 1.07, 16.53], [-1.86, 0.14, 16.53], [-4.99, 3.49, 16.53], [-3.02, 2.52, 17.8], [-4.61, -1.01, 18.03], [-0.79, 0.4, 18.07], [-1.84, 3.42, 18.94], [-5.66, 2.01, 18.98], [-1.97, -0.5, 19.22], [-4.53, 2.24, 20.48], [-2.81, -0.54, 20.48], [-3.5, -1.95, 20.48], [-2.91, 3.16, 20.48], [-3.94, 0.46, 20.48], [-1.98, -0.5, 21.75], [-5.7, 2.0, 21.92], [-1.86, 3.36, 22.04], [-0.84, 0.4, 22.95], [-4.6, -0.96, 22.91], [-2.98, 2.23, 23.07], [-3.52, -0.88, 24.41], [-3.8, 2.49, 24.34], [-4.51, 1.1, 24.64], [-1.89, -0.02, 24.53], [-4.97, 3.42, 24.07], [-2.88, 2.95, 25.46], [-4.27, -1.49, 26.0], [-1.24, -0.15, 26.28], [-6.08, 0.81, 7.5], [-9.89, -0.45, 7.02], [-5.53, -3.87, 7.34], [-8.66, -0.84, 8.35], [-6.62, -3.42, 8.35], [-7.71, -4.53, 8.65], [-7.09, 0.14, 8.87], [-7.48, -2.27, 7.79], [-6.05, -3.18, 9.75], [-9.59, -0.97, 10.04], [-5.84, 0.37, 10.26], [-4.84, -2.58, 11.02], [-8.68, -4.02, 11.12], [-6.98, -0.54, 11.38], [-7.51, -3.8, 12.59], [-7.88, -0.54, 12.59], [-8.58, -1.95, 12.59], [-5.89, -2.88, 12.59], [-9.01, 0.46, 12.59], [-7.05, -0.5, 13.85], [-8.64, -4.03, 14.09], [-4.82, -2.62, 14.13], [-5.87, 0.4, 15.0], [-9.69, -1.01, 15.04], [-6.0, -3.52, 15.27], [-8.56, -0.78, 16.53], [-6.83, -3.56, 16.53], [-7.53, -4.97, 16.53], [-6.94, 0.14, 16.53], [-7.96, -2.56, 16.53], [-6.0, -3.52, 17.8], [-9.69, -1.01, 18.03], [-5.87, 0.4, 18.07], [-4.82, -2.62, 18.94], [-8.64, -4.03, 18.98], [-7.05, -0.5, 19.22], [-7.51, -3.8, 20.48], [-7.88, -0.54, 20.48], [-8.58, -1.95, 20.48], [-5.89, -2.88, 20.48], [-9.01, 0.46, 20.48], [-7.06, -0.53, 21.75], [-8.64, -4.05, 21.96], [-4.81, -2.6, 22.01], [-5.83, 0.41, 22.8], [-1.72, 4.93, 23.01], [-5.96, -3.35, 23.26], [-8.5, -0.7, 24.33], [-6.92, -3.58, 24.41], [-7.57, -4.98, 24.21], [-6.92, 0.28, 24.27], [-8.0, -2.52, 24.49], [-6.15, -3.72, 25.74], [-8.62, -0.33, 26.2], [-6.32, 1.07, 25.85], [-9.43, -1.05, 50.64], [-7.74, -2.77, 50.59], [-2.43, 3.04, 49.82], [-6.75, -0.76, 49.65], [-8.68, -2.35, 48.31], [-6.16, -2.6, 48.25], [-7.57, -0.33, 47.39], [-7.22, -4.51, 47.22], [-9.31, -0.98, 45.91], [-7.76, -2.75, 45.7], [-2.36, 3.04, 44.97], [-6.69, -0.84, 44.74], [-8.71, -2.35, 43.44], [-6.17, -2.6, 43.23], [-7.59, -0.32, 42.48], [-7.24, -4.49, 42.26], [-9.3, -0.98, 40.96], [-7.75, -2.74, 40.74], [-2.36, 3.04, 40.01], [-6.69, -0.84, 39.78], [-8.71, -2.35, 38.48], [-6.17, -2.6, 38.26], [-7.59, -0.32, 37.52], [-7.24, -4.49, 37.3], [-9.3, -0.98, 36.0], [-7.75, -2.74, 35.78], [-2.36, 3.04, 35.04], [-6.69, -0.84, 34.82], [-8.71, -2.35, 33.52], [-6.17, -2.6, 33.3], [-7.57, -0.31, 32.52], [-7.23, -4.49, 32.36], [-9.33, -0.96, 31.09], [-7.78, -2.74, 30.91], [-2.42, 3.05, 30.04], [-6.74, -0.8, 30.01], [-8.59, -2.39, 28.72], [-6.19, -2.56, 28.35], [-7.68, -0.52, 27.57], [-7.32, -4.63, 27.39], [-3.36, 0.96, 50.64], [-1.67, -0.76, 50.59], [-4.41, -0.99, 49.82], [-0.68, 1.26, 49.65], [-2.61, -0.34, 48.31], [-2.19, 5.45, 48.25], [-1.5, 1.68, 47.39], [-3.25, 3.55, 47.22], [-3.24, 1.04, 45.91], [-1.69, -0.73, 45.7], [-4.35, -0.99, 44.97], [-0.62, 1.17, 44.74], [-2.64, -0.34, 43.44], [-2.2, 5.46, 43.23], [-1.52, 1.69, 42.48], [-3.27, 3.56, 42.26], [-3.23, 1.04, 40.96], [-1.68, -0.73, 40.74], [-4.35, -0.99, 40.01], [-0.62, 1.17, 39.78], [-2.64, -0.34, 38.48], [-2.2, 5.46, 38.26], [-1.52, 1.69, 37.52], [-3.27, 3.56, 37.3], [-3.23, 1.04, 36.0], [-1.68, -0.73, 35.78], [-4.35, -0.99, 35.04], [-0.62, 1.17, 34.82], [-2.64, -0.34, 33.52], [-2.2, 5.46, 33.3], [-1.51, 1.69, 32.53], [-3.27, 3.56, 32.36], [-3.25, 1.05, 31.07], [-1.75, -0.75, 30.86], [-4.4, -0.98, 30.0], [-0.65, 1.13, 29.92], [-2.63, -0.3, 28.63], [-2.12, 5.38, 28.53], [-1.63, 1.8, 27.74], [-3.3, 3.6, 27.46], [-5.35, -3.06, 50.64], [-5.75, 1.25, 50.59], [-8.5, 1.03, 49.82], [-4.77, 3.27, 49.65], [-6.7, 1.67, 48.31], [-4.17, 1.43, 48.25], [-3.49, -2.35, 47.39], [-5.23, -0.48, 47.22], [-5.22, -2.99, 45.91], [-5.77, 1.28, 45.7], [-8.43, 1.02, 44.97], [-4.7, 3.19, 44.74], [-6.73, 1.68, 43.44], [-4.18, 1.43, 43.23], [-3.51, -2.34, 42.48], [-5.25, -0.47, 42.26], [-5.21, -2.99, 40.96], [-5.77, 1.28, 40.74], [-8.43, 1.02, 40.01], [-4.7, 3.19, 39.78], [-6.73, 1.68, 38.48], [-4.18, 1.43, 38.26], [-3.51, -2.34, 37.52], [-5.25, -0.47, 37.3], [-5.21, -2.99, 36.0], [-5.77, 1.28, 35.78], [-8.43, 1.02, 35.04], [-4.7, 3.19, 34.82], [-6.73, 1.68, 33.52], [-4.18, 1.43, 33.3], [-3.5, -2.34, 32.53], [-5.23, -0.46, 32.37], [-5.23, -2.97, 31.04], [-5.81, 1.28, 30.8], [-8.45, 1.04, 30.0], [-4.75, 3.18, 29.91], [-6.73, 1.74, 28.51], [-4.17, 1.47, 28.32], [-3.6, -2.23, 27.4], [-5.33, -0.47, 27.53]], "largest_force_eV_per_A": 0.063}, "notes_on_the_results": {"warnings": ["Alone, the slab of RuSi has states deep in its gap, as a face that isn't fully reconstructed does. Its bare levels, the dipole and the work may therefore be far from a real surface's, and so may the line-up where the crystals hardly bond.", "The joined cell has next to no gap in r²SCAN, so the offsets depend on how the states there are filled.", "The joined cell has rearranged, moving an atom of O in Ga₃PO₇ by 1.3 Å, and another search could end elsewhere.", "The crystals have begun to react or mix, and the values include that. These atoms have lost at least half of their shortest bonds to their own crystal, and are bonded to the other: 2 O of Ga₃PO₇ (from Ga to Si) and 1 Ga of Ga₃PO₇ (from O to Si).", "Alone, the slab of Ga₃PO₇ has rearranged, moving an atom of Ga by 1.7 Å. Its bare levels are that slab's, and the work is measured against it.", "The method joins the film to the table's slab again only where under 0.5 J/m² of work is left, so this joined cell is the search's own, and may not be the lowest. A lower one would have a higher work, and could have another line-up and dipole.", "The comparison with measurements had each search's own bare slabs and joined cell, so it doesn't test a work that is found this way.", "The comparison with measurements had no search of the whole zone, and took every spin–orbit shift from r²SCAN, so it doesn't test how the edges of RuSi are found here."]}, "run_times": ["structure search with the learned potential PET-MAD and D3 (230 atoms): 1,024 s on 16 vCPUs (AMD EPYC).", "r²SCAN+rVV10 potentials and edges of a bulk crystal in our DFT code, 2 runs (8 to 11 atoms): 6 to 20 s each on 16 vCPUs (AMD EPYC).", "HSE06 band edges of a bulk crystal in our DFT code, 2 runs (8 to 11 atoms): 9 to 11 s each on 16 vCPUs (AMD EPYC).", "r²SCAN+rVV10 relaxation of a slab in our DFT code, 5 runs (110 to 230 atoms): 117 to 2,244 s each on 16 vCPUs (AMD EPYC, Intel Xeon).", "r²SCAN+rVV10 single point of a slab in our DFT code, 5 runs (110 to 230 atoms): 38 to 344 s each on 16 vCPUs (AMD EPYC).", "r²SCAN+rVV10 single point of the table's slab in our DFT code (110 atoms): 443 s on 16 vCPUs (Intel Xeon).", "HSE06 band edges of Ga₃PO₇, at listed points and over the zone, in our DFT code (11 atoms): 16 s on 16 vCPUs (AMD EPYC).", "HSE06 band edges of RuSi, at listed points and over the zone, in our DFT code (8 atoms): 16 s on 16 vCPUs (Intel Xeon).", "HSE06 band edges of RuSi over the zone, without and with spin–orbit coupling, each started from r²SCAN, in our DFT code (8 atoms): 74 s on 16 vCPUs (Intel Xeon)."]}